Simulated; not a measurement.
{"reaction": "Co(tmeda)Cl2 + O → Co(CH3N(CH2)CH2CH2N(CH3)CH3)Cl2 + OH", "what": "Abstraction in the gas: O takes H from C.", "abbreviations": {"tmeda": "tetramethylethylenediamine, C6H16N2"}, "about": "One reaction of two uncharged molecules in the gas. The first is a precursor for atomic layer or chemical vapour deposition, a fragment of one or the product of its earlier exchanges, and the other a co-reactant, etchant, by-product or radical that it may meet. Such reactions run where doses overlap, and are only analogues of those on a surface. The reaction was listed by rule, so the same pair may react faster in another way, and its molecules may never have been made. Each is taken as a monomer, though some, such as BH3 and many of Al's, dimerise. Formulas show which atoms are joined, and no multiple bonds.", "method": {"program": "PySCF 2.15.1, in Gaussian basis sets with density fitting. Elements beyond Kr have scalar-relativistic core potentials, and lighter ones no relativity.", "search": "The learned potential OrbMol-v2 searched each molecule's shapes, conformers and spins. It sought the path from random guesses with the bonds half made, and by drawing the free molecules together, and followed each saddle down on both sides. Isomers of one complex are taken to interconvert freely.", "structures": "The lowest few forms of each molecule and the lowest path's saddles were relaxed in ωB97X-D3(BJ), in def2-TZVP with def2-SVP on C and H. So were that path's intermediates, and the reactants' complex and the deepest one where the potential binds them by over 34 kJ/mol, in one whole spin. That functional also gave the harmonic vibrations (by finite differences), the dipoles, the Mayer bond orders and the Hirshfeld charges, whose free atoms are spherical, spin-restricted Hartree–Fock ones.", "energies": "Single points on those structures in def2-TZVPD, with no counterpoise correction. ωB97M-V is the main method, and each molecule has the spin that is lowest in it. Open shells are unrestricted, and so is a singlet saddle, pair's complex or molecule with a partly filled d shell, where ωB97X-D3(BJ) finds that lower. Those states were tested for stability only in that functional, from which the others start. The d⁰ molecules of Cr, Ru and Os were tested too, unless a doubt says otherwise, but are taken as open shells only where all four functionals prefer that by 8 kJ/mol or more, since exact exchange favours it. Other singlet molecules are restricted and untested. r²SCAN has no exact exchange, and usually puts barriers too low. Spin–orbit coupling is left out, but for the levels of free O, OH and halogen atoms, which are from separate first-order PBE0 runs in our DFT code.", "thermal_terms": "Ideal gases at 1 bar, of rigid rotors with unscaled harmonic vibrations, each in one conformer. The entropy of modes under about 100 cm⁻¹ is damped by Grimme's formula. All the methods share these terms.", "rates": "Transition-state theory from the free reactants over each saddle, with Eckart's tunnelling. That is in series with their meeting, as hard spheres 5 Å across, and with the products' parting, by detailed balance with such a meeting (or for a single product, with its falling apart at kT/h). They're forward rates, in the limit of high pressure, with any complex in a steady state. An error of 10 kJ/mol changes one eightfold at 300 °C. The shared entropies' error can be tenfold too, and isn't in the spread."}, "known_errors": ["Against measurements on small molecules, ωB97M-V missed three of our five marks. Its reaction enthalpies are off by 7 kJ/mol on average (8%) in 27 cases with no transition metal, which passed, and by 20 (24%) in 14 with one, which missed. Its 16 rates of abstraction are off threefold on average, which passed. Its 12 other rates are off twentyfold, and their changes between like cases by 106%, which missed. The worst are its only two of transition metals: Ti(NMe2)4 with NH3 is ten million times too slow, for no known reason, and Fe(CO)4 with H2, which changes spin, 20,000 times too fast. Its 20 activation energies are off by 7 kJ/mol (42%), which missed. In that order CCSD(T), which lacks that Ti case, is off by 6%, 16%, elevenfold, eightfold and 21%. Four more cases have no calculated rate. Nearly all the rates are of silanes and germanes, and none is of Mo, W, Ru, Rh or Ir, nor of an exchange between centres, a silylation, an addition to an oxo or a transfer of O.", "In 47 random cases with a rate, most of them small, a separate search from other random starts gave one over ten times higher in 1 (2%), by 300,000 times, and over ten times lower in 2.", "DFT refines only the potential's lowest saddle for a stage, unless that fails. "], "molecules": {"Co(tmeda)Cl2": {"spin": "quartet", "reacting_bonds": ["C–H 1.10 Å, order 0.95"], "charges_e": ["Co +0.26", "C -0.06"], "dipole_D": 8.75, "symmetry_number": 2}, "O": {"spin": "triplet", "dipole_D": 0.0, "symmetry_number": 1}, "Co(CH3N(CH2)CH2CH2N(CH3)CH3)Cl2": {"spin": "triplet", "charges_e": ["Co +0.19"], "dipole_D": 9.77, "symmetry_number": 1}, "OH": {"spin": "doublet", "reacting_bonds": ["O–H 0.98 Å, order 0.99"], "charges_e": ["O -0.17"], "dipole_D": 1.75, "symmetry_number": 1}}, "reaction_enthalpy_at_298_K_kJ_mol": {"ωB97M-V": -64.9, "PW6B95-D3(BJ)": -77.1, "PBE0-D3(BJ)": -75.0, "r²SCAN-D4": -123.1, "range": "58.2 kJ/mol, 68% of their mean size", "signs": "agree"}, "of_which_zero_point_kJ_mol": -10.1, "reaction_entropy_at_298_K_J_mol_K": 16.3, "ωB97M-V_reaction_free_energy_at_1_bar_kJ_mol": {"100 °C": -71.1, "200 °C": -73.0, "300 °C": -75.1, "400 °C": -77.1}, "paths": [{"whole_spin": "doublet", "tries": 176, "path": "The lowest found. A lower one may exist.", "stages": [{"saddle_between": "the reactants' complex and the products' complex, by descents on the potential, whose saddle is like this one", "imaginary_mode_cm-1": "1826i", "enthalpy_over_the_free_reactants_at_298_K_kJ_mol": {"ωB97M-V": -32.8, "PW6B95-D3(BJ)": -58.1, "PBE0-D3(BJ)": -60.3, "r²SCAN-D4": -149.2, "range": "116.4 kJ/mol, 155% of their mean size", "signs": "agree"}, "of_which_zero_point_kJ_mol": -6.4, "entropy_at_298_K_J_mol_K": -166.8, "parting": ["C–H 1.32 Å, order 0.52"], "forming": ["O–H 1.17 Å, order 0.51"], "other_bonds_between_the_two": ["Co–O 1.79 Å, order 0.99"], "charge_on_the_first_reactants_atoms_e": 0.28, "spin_on_them": 1.41, "structure_Å": "Co 0.00 0.00 0.00; C -0.06 1.87 -2.09; H 0.41 2.18 -3.04; H 0.82 1.95 -1.11; H -0.89 2.51 -1.77; N -0.40 0.46 -2.01; C -1.77 0.22 -2.52; H -1.84 0.56 -3.57; H -2.49 0.76 -1.90; H -2.02 -0.84 -2.45; C 0.59 -0.35 -2.76; H 1.56 0.14 -2.66; H 0.32 -0.37 -3.84; C 0.65 -1.76 -2.20; H 1.36 -2.38 -2.79; H -0.34 -2.23 -2.26; N 1.04 -1.70 -0.78; C 2.48 -1.46 -0.61; H 3.07 -2.30 -1.03; H 2.69 -1.35 0.46; H 2.78 -0.52 -1.10; C 0.66 -2.94 -0.08; H 1.21 -3.80 -0.51; H 0.91 -2.83 0.98; H -0.42 -3.09 -0.17; Cl -1.99 -0.84 0.34; Cl 0.64 -0.27 2.06; O 1.11 1.40 -0.12"}]}, {"whole_spin": "quartet", "tries": 264, "path": "The lowest that one search found. A lower one may exist.", "another_search": "Those tries were in two searches, and the other's path is 3.5 powers of ten slower at 300 °C in ωB97M-V.", "stages": [{"saddle_between": "the reactants' complex and the products' complex, by descents on the potential, whose saddle is like this one", "imaginary_mode_cm-1": "1749i", "enthalpy_over_the_free_reactants_at_298_K_kJ_mol": {"ωB97M-V": -50.3, "PW6B95-D3(BJ)": -77.5, "PBE0-D3(BJ)": -80.4, "r²SCAN-D4": -179.5, "range": "129.2 kJ/mol, 133% of their mean size", "signs": "agree"}, "of_which_zero_point_kJ_mol": -7.3, "entropy_at_298_K_J_mol_K": -158.4, "parting": ["C–H 1.32 Å, order 0.53"], "forming": ["O–H 1.17 Å, order 0.51"], "other_bonds_between_the_two": ["Co–O 1.76 Å, order 1.08"], "charge_on_the_first_reactants_atoms_e": 0.27, "spin_on_them": 2.42, "structure_Å": "Co 0.00 0.00 0.00; C -0.17 -2.95 -0.43; H -0.02 -3.87 -1.03; H 0.51 -2.95 0.43; H -1.19 -2.92 -0.04; N 0.11 -1.76 -1.25; C 1.46 -1.86 -1.83; H 1.52 -2.72 -2.51; H 1.70 -0.93 -2.36; H 2.18 -1.98 -1.01; C -0.91 -1.58 -2.30; H -0.44 -1.06 -3.14; H -1.25 -2.56 -2.68; C -2.09 -0.78 -1.77; H -2.56 -1.31 -0.93; H -2.84 -0.63 -2.57; N -1.63 0.53 -1.25; C -2.73 1.22 -0.54; H -3.12 0.57 0.25; H -3.52 1.50 -1.25; H -2.32 2.13 -0.07; C -1.05 1.39 -2.26; H -1.43 2.42 -2.23; H -0.99 0.96 -3.26; H 0.19 1.50 -1.82; Cl 1.78 -0.38 1.20; Cl -1.37 -0.65 1.59; O 0.90 1.17 -0.95"}], "lowest_complexes_found": [{"what": "the products' complex", "enthalpy_over_the_free_reactants_at_298_K_kJ_mol": {"ωB97M-V": -315.5, "PW6B95-D3(BJ)": -316.9, "PBE0-D3(BJ)": -308.4, "r²SCAN-D4": -327.1, "range": "18.7 kJ/mol, 6% of their mean size", "signs": "agree"}, "entropy_at_298_K_J_mol_K": -120.4, "parting": ["C–H 3.58 Å, order 0.00"], "forming": ["O–H 0.96 Å, order 0.98"], "other_bonds_between_the_two": ["Co–O 1.91 Å, order 0.63"], "charge_on_the_first_reactants_atoms_e": 0.42, "spin_on_them": 2.9}, {"what": "the reactants' complex", "enthalpy_over_the_free_reactants_at_298_K_kJ_mol": {"ωB97M-V": -104.0, "PW6B95-D3(BJ)": -127.7, "PBE0-D3(BJ)": -124.9, "r²SCAN-D4": -240.0, "range": "136.0 kJ/mol, 91% of their mean size", "signs": "agree"}, "entropy_at_298_K_J_mol_K": -153.3, "parting": ["C–H 1.09 Å, order 0.94"], "forming": ["O–H 2.45 Å, order 0.00"], "other_bonds_between_the_two": ["Co–O 1.65 Å, order 1.43"], "charge_on_the_first_reactants_atoms_e": 0.21, "spin_on_them": 2.01}]}], "rates": {"whole_spin": "quartet", "°C": [100, 200, 300, 400], "log10_rate_constant_cm3_per_molecule_and_s": {"ωB97M-V": [-9.3, -9.4, -9.8, -10.2], "PW6B95-D3(BJ)": [-9.2, -9.2, -9.2, -9.2], "PBE0-D3(BJ)": [-9.2, -9.2, -9.2, -9.1], "r²SCAN-D4": [-9.2, -9.2, -9.2, -9.1], "range": [0.1, 0.2, 0.6, 1.1]}, "ωB97M-V_log10_chance_per_collision": [0.0, -0.2, -0.6, -1.1], "ωB97M-V_limited_at_300_°C_by": "a saddle", "ωB97M-V_tunnelling_factor_at_the_highest_saddle": [1.0, 1.0, 1.0, 1.0]}, "doubts": ["Some of these results are doubtful; see the notes after them."], "notes_on_the_results": {"doubts": ["Co(CH3N(CH2)CH2CH2N(CH3)CH3)Cl2 mixes spins (⟨S²⟩ is 2.30 in ωB97M-V, for 2), so one determinant describes it poorly, and nothing was projected out.", "The doublet saddle mixes spins (⟨S²⟩ is 1.81 in ωB97M-V, for 0.75), so one determinant describes it poorly, and nothing was projected out.", "Only one of the two searches found the lowest saddle, and it found no other near it. So this pair's saddles are easily missed, and a far lower one may exist.", "Its highest saddle lies below the free reactants in electronic energy, where transition-state theory overstates the rate. No barrier was sought on the way into the complex before it.", "At 100 °C and 1 bar a complex's free energy in ωB97M-V is 199 kJ/mol under both the free reactants' and the products'. So once collisions have cooled it the pair can be held there, and the products may come far more slowly than this rate, which counts only free reactants."]}, "run_times": ["search over shapes, conformers and spins, with the learned potential OrbMol-v2, 2 runs (26 to 27 atoms): 89 to 238 s each on 16 vCPUs (AMD EPYC).", "ωB97X-D3(BJ) relaxations and vibrations, and single points in four functionals, in PySCF, 2 runs (26 to 27 atoms): 9,839 to 10,588 s each on 16 vCPUs (AMD EPYC).", "ωB97X-D3(BJ) relaxations and vibrations, and single points in four functionals, in PySCF, 2 runs (1 to 2 atoms): 5 to 7 s each on 4 vCPUs (AMD EPYC).", "search over shapes, conformers and spins, with the learned potential OrbMol-v2 (2 atoms): 9 s on 4 vCPUs (Intel Xeon).", "search for a reaction's path, with the learned potential OrbMol-v2, 4 runs (28 atoms): 1,083 to 2,249 s each on 16 vCPUs (AMD EPYC).", "ωB97X-D3(BJ) saddle search and vibrations, and single points in four functionals, in PySCF, 3 runs (28 atoms): 7,140 to 14,367 s each on 16 vCPUs (AMD EPYC, Intel Xeon).", "ωB97X-D3(BJ) relaxation of a complex, its vibrations, and single points in four functionals, in PySCF, 4 runs (28 atoms): 6,156 to 9,774 s each on 16 vCPUs (AMD EPYC)."]}